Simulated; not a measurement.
{"reaction": "Ni(tmeda)Cl2 + NH2 → Ni(CH3N(CH3)CH2CHN(CH3)CH3)Cl2 + NH3", "what": "Abstraction in the gas: NH2 takes H from C.", "abbreviations": {"tmeda": "tetramethylethylenediamine, C6H16N2"}, "about": "One reaction of two uncharged molecules in the gas. The first is a precursor for atomic layer or chemical vapour deposition, a fragment of one or the product of its earlier exchanges, and the other a co-reactant, etchant, by-product or radical that it may meet. Such reactions run where doses overlap, and are only analogues of those on a surface. The reaction was listed by rule, so the same pair may react faster in another way, and its molecules may never have been made. Each is taken as a monomer, though some, such as BH3 and many of Al's, dimerise. Formulas show which atoms are joined, and no multiple bonds.", "method": {"program": "PySCF 2.15.1, in Gaussian basis sets with density fitting. Elements beyond Kr have scalar-relativistic core potentials, and lighter ones no relativity.", "search": "The learned potential OrbMol-v2 searched each molecule's shapes, conformers and spins. It sought the path from random guesses with the bonds half made, and by drawing the free molecules together, and followed each saddle down on both sides. Isomers of one complex are taken to interconvert freely.", "structures": "The lowest few forms of each molecule and the lowest path's saddles were relaxed in ωB97X-D3(BJ), in def2-TZVP with def2-SVP on C and H. So were that path's intermediates, and the reactants' complex and the deepest one where the potential binds them by over 34 kJ/mol, in one whole spin. That functional also gave the harmonic vibrations (by finite differences), the dipoles, the Mayer bond orders and the Hirshfeld charges, whose free atoms are spherical, spin-restricted Hartree–Fock ones.", "energies": "Single points on those structures in def2-TZVPD, with no counterpoise correction. ωB97M-V is the main method, and each molecule has the spin that is lowest in it. Open shells are unrestricted, and so is a singlet saddle, pair's complex or molecule with a partly filled d shell, where ωB97X-D3(BJ) finds that lower. Those states were tested for stability only in that functional, from which the others start. The d⁰ molecules of Cr, Ru and Os were tested too, unless a doubt says otherwise, but are taken as open shells only where all four functionals prefer that by 8 kJ/mol or more, since exact exchange favours it. Other singlet molecules are restricted and untested. r²SCAN has no exact exchange, and usually puts barriers too low. Spin–orbit coupling is left out, but for the levels of free O, OH and halogen atoms, which are from separate first-order PBE0 runs in our DFT code.", "thermal_terms": "Ideal gases at 1 bar, of rigid rotors with unscaled harmonic vibrations, each in one conformer. The entropy of modes under about 100 cm⁻¹ is damped by Grimme's formula. All the methods share these terms.", "rates": "Transition-state theory from the free reactants over each saddle, with Eckart's tunnelling. That is in series with their meeting, as hard spheres 5 Å across, and with the products' parting, by detailed balance with such a meeting (or for a single product, with its falling apart at kT/h). They're forward rates, in the limit of high pressure, with any complex in a steady state. An error of 10 kJ/mol changes one eightfold at 300 °C. The shared entropies' error can be tenfold too, and isn't in the spread."}, "known_errors": ["Against measurements on small molecules, ωB97M-V missed three of our five marks. Its reaction enthalpies are off by 7 kJ/mol on average (8%) in 27 cases with no transition metal, which passed, and by 20 (24%) in 14 with one, which missed. Its 16 rates of abstraction are off threefold on average, which passed. Its 12 other rates are off twentyfold, and their changes between like cases by 106%, which missed. The worst are its only two of transition metals: Ti(NMe2)4 with NH3 is ten million times too slow, for no known reason, and Fe(CO)4 with H2, which changes spin, 20,000 times too fast. Its 20 activation energies are off by 7 kJ/mol (42%), which missed. In that order CCSD(T), which lacks that Ti case, is off by 6%, 16%, elevenfold, eightfold and 21%. Four more cases have no calculated rate. Nearly all the rates are of silanes and germanes, and none is of Mo, W, Ru, Rh or Ir, nor of an exchange between centres, a silylation, an addition to an oxo or a transfer of O.", "In 47 random cases with a rate, most of them small, a separate search from other random starts gave one over ten times higher in 1 (2%), by 300,000 times, and over ten times lower in 2.", "DFT refines only the potential's lowest saddle for a stage, unless that fails. "], "molecules": {"Ni(tmeda)Cl2": {"spin": "triplet", "reacting_bonds": ["C–H 1.11 Å, order 0.93"], "charges_e": ["Ni +0.28", "C -0.02"], "dipole_D": 8.09, "symmetry_number": 2}, "NH2": {"spin": "doublet", "dipole_D": 1.95, "symmetry_number": 2}, "Ni(CH3N(CH3)CH2CHN(CH3)CH3)Cl2": {"spin": "doublet", "charges_e": ["Ni +0.19"], "dipole_D": 7.64, "symmetry_number": 1}, "NH3": {"spin": "singlet", "reacting_bonds": ["N–H 1.01 Å, order 1.00"], "charges_e": ["N -0.33"], "dipole_D": 1.7, "symmetry_number": 3}}, "reaction_enthalpy_at_298_K_kJ_mol": {"ωB97M-V": -72.0, "PW6B95-D3(BJ)": -95.1, "PBE0-D3(BJ)": -86.1, "r²SCAN-D4": -102.4, "range": "30.4 kJ/mol, 34% of their mean size", "signs": "agree"}, "of_which_zero_point_kJ_mol": 3.5, "reaction_entropy_at_298_K_J_mol_K": 16.0, "ωB97M-V_reaction_free_energy_at_1_bar_kJ_mol": {"100 °C": -77.6, "200 °C": -78.7, "300 °C": -79.7, "400 °C": -80.6}, "paths": [{"whole_spin": "doublet", "tries": 208, "path": "The lowest that one search found. A lower one may exist.", "another_search": "Those tries were in two searches, and the other's path is 0.2 powers of ten slower at 300 °C in ωB97M-V.", "stages": [{"saddle_between": "the reactants' complex and the products' complex, by descents on the potential, whose saddle is like this one", "imaginary_mode_cm-1": "1057i", "enthalpy_over_the_free_reactants_at_298_K_kJ_mol": {"ωB97M-V": 104.8, "PW6B95-D3(BJ)": 74.5, "PBE0-D3(BJ)": 74.5, "r²SCAN-D4": 38.6, "range": "66.2 kJ/mol, 91% of their mean size", "signs": "agree"}, "of_which_zero_point_kJ_mol": 2.5, "entropy_at_298_K_J_mol_K": -154.4, "parting": ["C–H 1.21 Å, order 0.68"], "forming": ["N–H 1.49 Å, order 0.30"], "other_bonds_between_the_two": ["Ni–N 1.91 Å, order 0.58"], "charge_on_the_first_reactants_atoms_e": -0.09, "spin_on_them": 0.5, "structure_Å": "Ni 0.00 0.00 0.00; C 2.39 1.04 1.31; H 2.40 0.08 1.84; H 2.89 0.90 0.35; H 2.93 1.80 1.90; N 0.98 1.45 1.11; C 0.31 1.51 2.44; H -0.75 1.77 2.30; H 0.36 0.52 2.90; H 0.80 2.26 3.08; C 0.94 2.82 0.55; H -0.11 3.15 0.61; H 1.53 3.50 1.19; C 1.43 2.91 -0.89; H 0.60 2.24 -1.45; H 2.36 2.36 -1.04; N 1.54 4.22 -1.42; C 0.35 5.05 -1.30; H 0.56 6.04 -1.73; H -0.52 4.62 -1.85; H 0.07 5.19 -0.25; C 2.12 4.24 -2.75; H 3.06 3.67 -2.76; H 1.44 3.81 -3.51; H 2.35 5.28 -3.04; Cl -1.06 -1.42 -1.27; Cl 0.51 -1.54 1.46; N -0.52 1.25 -1.35; H -0.61 0.81 -2.26; H -1.32 1.85 -1.20"}], "lowest_complexes_found": [{"what": "the products' complex", "enthalpy_over_the_free_reactants_at_298_K_kJ_mol": {"ωB97M-V": -124.5, "PW6B95-D3(BJ)": -142.0, "PBE0-D3(BJ)": -133.3, "r²SCAN-D4": -152.8, "range": "28.3 kJ/mol, 20% of their mean size", "signs": "agree"}, "entropy_at_298_K_J_mol_K": -127.9, "parting": ["C–H 3.53 Å, order 0.00"], "forming": ["N–H 1.01 Å, order 0.97"], "other_bonds_between_the_two": ["Ni–N 2.11 Å, order 0.40"], "charge_on_the_first_reactants_atoms_e": -0.07, "spin_on_them": 0.95}]}], "rates": {"°C": [100, 200, 300, 400], "log10_rate_constant_cm3_per_molecule_and_s": {"ωB97M-V": [-28.9, -25.8, -23.7, -22.2], "PW6B95-D3(BJ)": [-24.6, -22.4, -20.9, -19.9], "PBE0-D3(BJ)": [-24.6, -22.4, -20.9, -19.9], "r²SCAN-D4": [-19.6, -18.5, -17.7, -17.1], "range": [9.3, 7.3, 6.0, 5.1]}, "ωB97M-V_log10_chance_per_collision": [-19.6, -16.6, -14.5, -13.1], "ωB97M-V_limited_at_300_°C_by": "a saddle", "ωB97M-V_tunnelling_factor_at_the_highest_saddle": [2.2, 1.6, 1.4, 1.3]}, "doubts": ["Some of these results are doubtful; see the notes after them."], "notes_on_the_results": {"doubts": ["Ni(CH3N(CH3)CH2CHN(CH3)CH3)Cl2 mixes spins (⟨S²⟩ is 1.17 in ωB97M-V, for 0.75), so one determinant describes it poorly, and nothing was projected out.", "The doublet saddle mixes spins (⟨S²⟩ is 0.97 in ωB97M-V, for 0.75), so one determinant describes it poorly, and nothing was projected out.", "A complex mixes spins (⟨S²⟩ is 1.28 in ωB97M-V, for 0.75), so one determinant describes it poorly, and nothing was projected out.", "A complex mixes spins (⟨S²⟩ is 1.59 in ωB97M-V, for 0.75), so one determinant describes it poorly, and nothing was projected out."]}, "run_times": ["search over shapes, conformers and spins, with the learned potential OrbMol-v2, 2 runs (26 to 27 atoms): 125 to 150 s each on 16 vCPUs (AMD EPYC, Intel Xeon).", "ωB97X-D3(BJ) relaxations and vibrations, and single points in four functionals, in PySCF, 2 runs (26 to 27 atoms): 5,583 to 8,752 s each on 16 vCPUs (Intel Xeon).", "search over shapes, conformers and spins, with the learned potential OrbMol-v2, 2 runs (3 to 4 atoms): 9 to 12 s each on 4 vCPUs (AMD EPYC).", "ωB97X-D3(BJ) relaxations and vibrations, and single points in four functionals, in PySCF, 2 runs (3 to 4 atoms): 12 to 16 s each on 4 vCPUs (AMD EPYC).", "search for a reaction's path, with the learned potential OrbMol-v2, 2 runs (30 atoms): 997 to 1,682 s each on 16 vCPUs (AMD EPYC, Intel Xeon).", "ωB97X-D3(BJ) saddle search and vibrations, and single points in four functionals, in PySCF, 2 runs (30 atoms): 11,889 to 13,610 s each on 16 vCPUs (AMD EPYC).", "ωB97X-D3(BJ) relaxation of a complex, its vibrations, and single points in four functionals, in PySCF, 4 runs (30 atoms): 8,392 to 11,044 s each on 16 vCPUs (AMD EPYC)."]}